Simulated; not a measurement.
{"formula": "Y2Ni7P4", "space_group": "Pmn2_1", "property": "Bader charges", "method": {"name": "r²SCAN, with Bader's analysis of the density", "program": "our DFT code", "known_error": "In our tests on over 100 crystals, our DFT code's and VASP's mean charges of an element differed by 0.01 e in the median, and by about 0.3 e at most, in perchlorates, where our DFT code's match a calculation with all the electrons."}, "notes": ["Sites are numbered by element in the order of the structure's list, and are given only where an element's atoms differ by 0.05 e or more.", "A Bader charge is not an oxidation state: in a salt it's usually smaller, and in an alloy it also counts how the atoms share the space.", "Our own script averages the atoms' charges, and gives any maximum of the density on a bond between two like atoms of a non-metal or metalloid to those atoms.", "Electrons between the atoms, as in an electride, count as an atom's unless the density has a maximum there."], "structure": {"cell": {"a": 3.684, "b": 9.094, "c": 10.207}, "sites": [["Y", "2a", 0, 0.0584, 0], ["Y", "2a", 0, 0.4361, 0.2164], ["Ni", "2a", 0, 0.0581, 0.6958], ["Ni", "2a", 0, 0.0961, 0.3026], ["Ni", "2a", 0, 0.3058, 0.7919], ["Ni", "2a", 0, 0.4184, 0.5247], ["Ni", "2a", 0, 0.6866, 0.4836], ["Ni", "2a", 0, 0.7246, 0.8862], ["Ni", "2a", 0, 0.745, 0.1214], ["P", "2a", 0, 0.1821, 0.5058], ["P", "2a", 0, 0.4792, 0.9335], ["P", "2a", 0, 0.8113, 0.683], ["P", "2a", 0, 0.8447, 0.3105]], "relaxed_in": "r²SCAN", "starting_structure": "a guess, made by putting other elements into another crystal's structure, and relaxing or resizing it with learned potentials"}, "values": {"mean_charges_e": {"Y": 1.75, "Ni": -0.05, "P": -0.78}, "charges_of_unlike_sites_e": {"Ni1": -0.01, "Ni2": 0.0, "Ni3": -0.09, "Ni4": -0.16, "Ni5": -0.04, "Ni6": -0.01, "Ni7": -0.05, "P1": -0.66, "P2": -0.76, "P3": -1.0, "P4": -0.72}, "mean_basin_volumes_Å3": {"Y": 13.8, "Ni": 11.6, "P": 15.5}}, "ground_state": {"method": "r²SCAN", "program": "our DFT code", "energy_above_hull_meV_per_atom": 0, "magnetic_order": "none"}, "run_times": {"this_property": ["Our DFT code, r²SCAN single point with Bader charges (26 atoms, 264 k-points): 92 s on 16 vCPUs (Intel Xeon)."]}}